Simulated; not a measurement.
{"formula": "Sc2TaIr9", "space_group": "P4/mmm", "property": "Bader charges", "method": {"name": "r²SCAN, with Bader's analysis of the density", "program": "our DFT code", "known_error": "In our tests on over 100 crystals, our DFT code's and VASP's mean charges of an element differed by 0.01 e in the median, and by about 0.3 e at most, in perchlorates, where our DFT code's match a calculation with all the electrons."}, "notes": ["A Bader charge is not an oxidation state: in a salt it's usually smaller, and in an alloy it also counts how the atoms share the space.", "Our own script averages the atoms' charges, and gives any maximum of the density on a bond between two like atoms of a non-metal or metalloid to those atoms.", "Electrons between the atoms, as in an electride, count as an atom's unless the density has a maximum there.", "The values leave out spin–orbit coupling."], "structure": {"cell": {"a": 3.911, "c": 11.742}, "sites": [["Sc", "2g", 0, 0, 0.3333], ["Ta", "1a", 0, 0, 0], ["Ir", "1c", 0.5, 0.5, 0], ["Ir", "2e", 0, 0.5, 0.5], ["Ir", "2h", 0.5, 0.5, 0.3324], ["Ir", "4i", 0, 0.5, 0.1622]], "relaxed_in": "r²SCAN", "starting_structure": "a guess, made by putting other elements into another crystal's structure, and relaxing or resizing it with learned potentials"}, "values": {"mean_charges_e": {"Sc": 1.64, "Ta": 1.8, "Ir": -0.56}, "mean_basin_volumes_Å3": {"Sc": 8.7, "Ta": 10.9, "Ir": 16.8}}, "ground_state": {"method": "r²SCAN", "program": "our DFT code", "energy_above_hull_meV_per_atom": 9, "magnetic_order": "none"}, "run_times": {"this_property": ["Our DFT code, r²SCAN single point with Bader charges (12 atoms, 486 k-points): 41 s on 4 vCPUs (AMD EPYC)."]}}